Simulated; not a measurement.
{"formula": "Ca2TaIr3", "space_group": "P6_3/mmc", "property": "Bader charges", "method": {"name": "r²SCAN, with Bader's analysis of the density", "program": "our DFT code", "known_error": "In our tests on over 100 crystals, our DFT code's and VASP's mean charges of an element differed by 0.01 e in the median, and by about 0.3 e at most, in perchlorates, where our DFT code's match a calculation with all the electrons."}, "notes": ["A Bader charge is not an oxidation state: in a salt it's usually smaller, and in an alloy it also counts how the atoms share the space.", "Our own script averages the atoms' charges, and gives any maximum of the density on a bond between two like atoms of a non-metal or metalloid to those atoms.", "Electrons between the atoms, as in an electride, count as an atom's unless the density has a maximum there.", "The values leave out spin–orbit coupling."], "structure": {"cell": {"a": 5.657, "c": 8.043}, "sites": [["Ca", "4f", "1/3", "2/3", 0.0695], ["Ta", "2a", 0, 0, 0], ["Ir", "6h", 0.8268, 0.6536, 0.25]], "relaxed_in": "r²SCAN", "starting_structure": "a guess, made by putting other elements into another crystal's structure, and relaxing or resizing it with learned potentials"}, "values": {"mean_charges_e": {"Ca": 1.33, "Ta": 1.21, "Ir": -1.29}, "mean_basin_volumes_Å3": {"Ca": 12.3, "Ta": 15.5, "Ir": 23.8}}, "ground_state": {"method": "r²SCAN", "program": "our DFT code", "energy_above_hull_meV_per_atom": 0, "magnetic_order": "none"}, "run_times": {"this_property": ["Our DFT code, r²SCAN single point with Bader charges (12 atoms, 486 k-points): 34 s on 4 vCPUs (AMD EPYC)."]}}